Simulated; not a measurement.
{"series": "Wet etching by peracetic acid with HF, as an oxidant, with 3 further water molecules: Si(SiH₃)–H, with H or F on the centre", "what_changes": "the number of F groups on the centre", "about": "These values are gathered from the members' own records, and the series may have further members that aren't given here. A pair of members is compared in the methods that have both. The methods disagree on it if two put it in opposite orders, each by more than any stated margin, and it's otherwise too close to tell if one is within that margin. Signs are counted likewise. A percentage is null where the mean size is within the margin. Agreement between methods doesn't show that they're right.", "quantities": [{"quantity": "the free-energy barrier at 25 °C, in kJ/mol, as the largest rise from the separate reactants, their complex or an intermediate", "methods_and_checks": ["Each cluster is a free molecule, whose name gives the bond that breaks after a dash, or as atoms 1 and 2 of its SMILES, and one step's rate isn't a film's etch rate. The functionals' values are def2-TZVPD single points by PySCF 2.15.1, in SMD water unless another continuum is named, on B3LYP-D4's structures, which a learned potential proposed, and with B3LYP-D4's vibrations. Any CCSD(T) is Psi4 1.11's DLPNO, with MP2's correction to the basis limit and ωB97M-V's solvation. The separate reactants are the cluster alone, and the etchant with its waters, each at 1 mol/L but for water, which is pure. Every method's barrier is along the path whose top is the lowest found by ωB97M-V, though it may start from a minimum beside that path, and every method's highest free energy is on that same path, which needn't be the lowest by the other methods. These calculations missed their check against measurements. ωB97M-V's barriers are 13 kJ/mol (17%) off on average for molecules in water, and order 49 of 53 clearly different pairs rightly, but its differences are about as far off as the measured ones are large. Against films' etch rates it's 27 kJ/mol (30%) off for Si, Ge and their compounds, and 44 (54%) too low for metals' oxides. It orders only 24 of 35 clear pairs of films rightly, and wrongly makes nitride faster than silica in dilute HF, and Ge slower than Si in H₂O₂.", "In our oxidations by peroxides, ωB97M-V is on average 14 kJ/mol (about 12% of the barrier) above CCSD(T) at 100 highest saddles whose O–O is over 1.7 Å, by up to 49, but on average level with it at 292 shorter ones. So a barrier with a long O–O is probably too high, and its choice between two mechanisms with unlike O–O lengths is unreliable.", "The products' complex is the lowest oxidised form that was found, which may lie further steps beyond the last saddle.", "The etchant's parts start together, and the cost of bringing them together from a dilute bath is left out."], "members": [{"member": "SiH₂(SiH₃)–H", "note": "Oxidation in one step. Its zero leaves out the coming together of C₂H₄O₃ and HF from a dilute bath, whose free energy is +7 kJ/mol by ωB97M-V at 1 mol/L, from three waters round each. Its record lists a doubt.", "ωB97M-V": 139.4, "PBE0-D3(BJ)": 124.2, "LC-ωPBE-D3(BJ)": 156.2, "ωB97M-V in C-PCM": 150.3}, {"member": "Si(SiH₃)F₂–H", "note": "Oxidation in several steps. Its zero leaves out the coming together of C₂H₄O₃ and HF from a dilute bath, whose free energy is +7 kJ/mol by ωB97M-V at 1 mol/L, from three waters round each.", "ωB97M-V": 77.7, "PBE0-D3(BJ)": 58.4, "r²SCAN-D4": 26.9, "LC-ωPBE-D3(BJ)": 91.1, "ωB97M-V in C-PCM": 88.1}]}, {"quantity": "the path's highest free energy above the separate reactants at 25 °C, in kJ/mol", "methods_and_checks": ["Each cluster is a free molecule, whose name gives the bond that breaks after a dash, or as atoms 1 and 2 of its SMILES, and one step's rate isn't a film's etch rate. The functionals' values are def2-TZVPD single points by PySCF 2.15.1, in SMD water unless another continuum is named, on B3LYP-D4's structures, which a learned potential proposed, and with B3LYP-D4's vibrations. Any CCSD(T) is Psi4 1.11's DLPNO, with MP2's correction to the basis limit and ωB97M-V's solvation. The separate reactants are the cluster alone, and the etchant with its waters, each at 1 mol/L but for water, which is pure. Every method's barrier is along the path whose top is the lowest found by ωB97M-V, though it may start from a minimum beside that path, and every method's highest free energy is on that same path, which needn't be the lowest by the other methods. These calculations missed their check against measurements. ωB97M-V's barriers are 13 kJ/mol (17%) off on average for molecules in water, and order 49 of 53 clearly different pairs rightly, but its differences are about as far off as the measured ones are large. Against films' etch rates it's 27 kJ/mol (30%) off for Si, Ge and their compounds, and 44 (54%) too low for metals' oxides. It orders only 24 of 35 clear pairs of films rightly, and wrongly makes nitride faster than silica in dilute HF, and Ge slower than Si in H₂O₂.", "In our oxidations by peroxides, ωB97M-V is on average 14 kJ/mol (about 12% of the barrier) above CCSD(T) at 100 highest saddles whose O–O is over 1.7 Å, by up to 49, but on average level with it at 292 shorter ones. So a barrier with a long O–O is probably too high, and its choice between two mechanisms with unlike O–O lengths is unreliable.", "The products' complex is the lowest oxidised form that was found, which may lie further steps beyond the last saddle.", "The etchant's parts start together, and the cost of bringing them together from a dilute bath is left out."], "members": [{"member": "SiH₂(SiH₃)–H", "ωB97M-V": 139.4, "PBE0-D3(BJ)": 124.2, "LC-ωPBE-D3(BJ)": 156.2, "ωB97M-V in C-PCM": 150.3}, {"member": "Si(SiH₃)F₂–H", "ωB97M-V": 77.7, "PBE0-D3(BJ)": 58.4, "r²SCAN-D4": 26.9, "LC-ωPBE-D3(BJ)": 91.1, "ωB97M-V in C-PCM": 88.1}]}]}